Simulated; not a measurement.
{"material": "P-3m1 CaMg₂N₂(0001) on P-4m2 InGaSb₂(112) [zincblende (110)]", "family": "junctions of semiconductors and insulators", "design": {"substrate": "InGaSb2", "film": "CaMg2N2", "fit": 1}, "method": "One abrupt interface between two stoichiometric slabs in vacuum, at 0 K, with the film strained to the substrate. Indices are on the axes of each space group's standard setting. Each crystal was relaxed beforehand in r²SCAN+rVV10 in VASP. The learned potential PET-MAD ranked its faces and endings, and with D3 chose the arrangement, and but for magnetic metals and some other magnets set the film's thinning and inner displacements and each slab's far face, which DFT holds as they are. r²SCAN+rVV10 in our DFT code (PAW, 480 eV, dipole correction) relaxed up to 6 Å on each side of the interface, and the same atoms of each slab alone, for up to three pairs of endings. The values are those of the pair with the highest work of separation less the cost of its two cuts, which is the potential's less what the bare slabs gain in DFT. Band edges are those of the unstrained bulk crystals in HSE06, plus any spin–orbit shift from r²SCAN in VASP, lined up by the atoms' potentials in each slab's middle, and followed to the interface along any field there.", "check_against_measurements": {"summary": "The valence offsets were compared with published measurements on 103 pairs, whatever face was measured, and the conduction offsets on 40, many of them derived from measured gaps. They were 0.91 and 0.93 eV off (root mean square). Half of the valence offsets were within 0.38 eV, but 19 missed by over 1 eV, and the worst by 3.9 eV. Sorted afterwards, those with a face that is said to be made neutral by a partly filled plane, or with a warning of a field, did no better than predicting no change, and those with a gap of over 6 eV were about 1.2 eV off. The work and the dipole are unchecked. About a fifth of the library was added after this comparison: most of its magnets, ordered alloys and semimetals, every crystal of over 24 atoms, and those with Pr, Nd or a noble gas.", "properties": {"valence offset": {"bar": "missed, with a mean error in a change of 0.92 eV, against a bar of 0.35 and 1.76 for predicting no change", "least_change_taken_as_resolved": "0.95 eV"}, "conduction offset": {"bar": "missed, with a mean error in a change of 0.70 eV, against a bar of 0.35 and 1.42 for predicting no change", "least_change_taken_as_resolved": "0.95 eV"}}}, "warnings": ["InGaSb₂ is a small ordered cell, which stands for a crystal whose mixed atoms are usually disordered. Its gap and band edges may differ from a random one's by a few tenths of an eV.", "Nothing tests how far the two crystals would react in time, or whether this interface could be grown. Other faces, endings or oxygen contents can give very different values."], "caution": "Some of these results are doubtful; see the notes after them.", "substrate": {"formula": "InGaSb2", "space_group": "P-4m2", "lattice_lengths_A": [4.445, 4.445, 6.388], "face": "(112)", "cells_in_the_ending": 1, "outer_planes_before_relaxing": "InGaSb₂, InGaSb₂ at 2.3 Å", "on_the_relaxed_bare_face": "each element's outermost atom lies at a depth of 0.0 Å for Sb, 0.8 Å for In and 0.9 Å for Ga", "hse06_gap_eV": 0.11, "r2scan_rvv10_gap_without_spin_orbit_coupling_eV": 0.06, "spin_orbit_coupling_included": true, "bare_ionisation_energy_eV": 4.49, "bare_electron_affinity_eV": 4.38}, "film": {"formula": "CaMg2N2", "space_group": "P-3m1", "lattice_lengths_A": [3.523, 3.523, 6.041], "face": "(0001)", "cells_in_the_ending": 1, "outer_planes_before_relaxing": "Mg, N at 0.6 Å, Ca at 2.2 Å", "on_the_relaxed_bare_face": "each element's outermost atom lies at a depth of 0.0 Å for Mg, 0.6 Å for N and 2.2 Å for Ca", "note": "The lattice lengths are the unstrained crystal's, and the bare levels the strained film's.", "hse06_gap_eV": 3.31, "r2scan_rvv10_gap_without_spin_orbit_coupling_eV": 2.78, "spin_orbit_coupling_included": false, "bare_ionisation_energy_eV": 4.02, "bare_electron_affinity_eV": 0.71}, "fit": "10 cells of CaMg₂N₂(0001) on 2 of InGaSb₂(112), with [1-100] along [1-10], in 112.7 Å² and 230 atoms; the film is strained by +3.0% and +1.8% in the plane and −1.4% along its normal", "values": {"valence_offset_eV": -0.47, "conduction_offset_eV": 2.73, "work_of_separation_J_per_m2": 0.52, "shortest_distance_across_A": 2.19, "interface_dipole_eV": -0.94, "alignment": "straddling (type I), with the lower conduction edge in InGaSb₂ and the higher valence edge in InGaSb₂"}, "standard_errors": {"valence_offset_eV": 0.2, "conduction_offset_eV": 0.2, "interface_dipole_eV": 0.2}, "definitions": {"valence_offset_eV": "The film's valence edge less the substrate's.", "conduction_offset_eV": "The film's conduction edge less the substrate's.", "work_of_separation_J_per_m2": "The energy to part the interface into two relaxed slabs, with the film still strained.", "shortest_distance_across_A": "The shortest distance between an atom of the substrate and one of the film.", "interface_dipole_eV": "How far joining raises the film's levels against the substrate's, from where a common vacuum level puts them.", "standard_errors": "Rough allowances for tied endings, a field in a slab, charge in r²SCAN's bands or a semimetal's gap on the k-mesh. They aren't statistical, and leave out the method's own error."}, "search": ["the learned potential PET-MAD, with D3's dispersion, relaxed 32 placings, and has a work of separation of 0.64 J/m² for this one", "InGaSb₂ ends, before relaxing and in one cell of its face, in InGaSb₂, InGaSb₂ at 2.3 Å", "CaMg₂N₂ ends, before relaxing and in one cell of its face, in Mg, N at 0.6 Å, Ca at 2.2 Å", "InGaSb₂'s indices are on its ordered cell's axes, and its (112) is the (110) face of its parent zincblende"], "other_endings": [], "bonding": "shortest distance across 2.19 Å (N–In, the film's atom first); contacts within 1.17 times their covalent radii and 0.7 Å of both atoms' shortest: N–In 0.9 per nm² at 2.19 Å, Mg–Sb 6.2 per nm² at 2.95–3.25 Å", "structure": {"cell_A": [[6.286, 0.0, 0.0], [0.0, 17.924, 0.0], [0.0, 0.0, 53.76]], "symbols": "Sb In Ga Sb Sb In Ga Sb Sb In Ga Sb Sb In Ga Sb Sb In Ga Sb Sb In Ga Sb Sb In Ga Sb Sb In Ga Sb Sb In Ga Sb Sb In Ga Sb Sb In Ga Sb Sb In Ga Sb Sb In Ga Sb Sb In Ga Sb Sb In Ga Sb Sb In Ga Sb Sb In Ga Sb Sb In Ga Sb Sb In Ga Sb Sb In Ga Sb Mg N Ca N Mg Mg N Ca N Mg Mg N Ca N Mg Mg N Ca N Mg Mg N Ca N Mg Mg N Ca N Mg Mg N Ca N Mg Mg N Ca N Mg Mg N Ca N Mg Mg N Ca N Mg Mg N Ca N Mg Mg N Ca N Mg Mg N Ca N Mg Mg N Ca N Mg Mg N Ca N Mg Mg N Ca N Mg Mg N Ca N Mg Mg N Ca N Mg Mg N Ca N Mg Mg N Ca N Mg Mg N Ca N Mg Mg N Ca N Mg Mg N Ca N Mg Mg N Ca N Mg Mg N Ca N Mg Mg N Ca N Mg Mg N Ca N Mg Mg N Ca N Mg Mg N Ca N Mg Mg N Ca N Mg", "substrate_atoms": 80, "positions_from_the_learned_potential_A": [[1.5, 8.56, 7.13], [2.68, 1.99, 7.98], [2.7, 6.4, 8.04], [1.28, 4.32, 7.29], [4.77, 6.37, 9.66], [0.08, 8.69, 9.61], [0.04, 4.2, 9.66], [4.76, 2.04, 9.82], [1.57, 4.15, 11.87], [3.14, 6.47, 11.95], [3.14, 1.99, 11.95], [1.57, 8.79, 12.03], [4.71, 1.94, 14.11], [0.0, 4.26, 14.19], [0.0, 8.74, 14.19], [4.71, 6.58, 14.27], [1.57, 8.7, 16.35], [3.14, 2.06, 16.43], [3.14, 6.54, 16.43], [1.57, 4.38, 16.51], [4.71, 6.5, 18.59], [0.0, 8.82, 18.67], [0.0, 4.34, 18.67], [4.71, 2.17, 18.75], [1.57, 4.29, 20.83], [3.14, 6.61, 20.91], [3.14, 2.13, 20.91], [1.57, 8.93, 20.99], [4.73, 2.09, 23.06], [0.01, 4.4, 23.15], [6.28, 8.86, 23.19], [4.69, 6.71, 23.25], [1.42, 8.79, 25.49], [3.22, 2.21, 25.43], [3.12, 6.74, 25.41], [1.61, 4.52, 25.47], [4.37, 6.51, 27.73], [5.99, 17.8, 27.02], [5.85, 4.45, 27.12], [4.69, 2.19, 27.87], [1.5, 17.52, 7.13], [2.68, 10.96, 7.98], [2.7, 15.37, 8.04], [1.28, 13.28, 7.29], [4.77, 15.33, 9.66], [0.08, 17.65, 9.61], [0.04, 13.16, 9.66], [4.76, 11.01, 9.82], [1.57, 13.11, 11.87], [3.14, 15.43, 11.95], [3.14, 10.95, 11.95], [1.57, 17.75, 12.03], [4.71, 10.91, 14.11], [0.0, 13.23, 14.19], [0.0, 17.71, 14.19], [4.71, 15.54, 14.27], [1.57, 17.66, 16.35], [3.14, 11.02, 16.43], [3.14, 15.5, 16.43], [1.57, 13.34, 16.51], [4.71, 15.46, 18.59], [0.0, 17.78, 18.67], [0.0, 13.3, 18.67], [4.71, 11.14, 18.75], [1.57, 13.26, 20.83], [3.14, 15.57, 20.91], [3.14, 11.09, 20.91], [1.57, 17.89, 20.99], [4.69, 11.01, 23.08], [0.01, 13.31, 23.14], [6.28, 17.84, 23.11], [4.76, 15.65, 23.2], [1.71, 17.77, 25.17], [3.12, 11.01, 25.4], [3.22, 15.57, 25.36], [1.63, 13.43, 25.44], [4.48, 15.57, 27.73], [6.26, 8.86, 28.01], [5.87, 13.41, 27.06], [4.53, 11.31, 27.8], [3.79, 10.65, 46.63], [2.74, 8.86, 46.05], [4.85, 8.86, 44.47], [3.82, 10.65, 42.87], [2.77, 8.86, 42.33], [3.82, 10.66, 40.67], [2.77, 8.86, 40.12], [4.87, 8.86, 38.52], [3.83, 10.66, 36.93], [2.77, 8.86, 36.37], [3.85, 10.66, 34.72], [2.78, 8.86, 34.16], [4.73, 8.86, 32.58], [3.82, 10.62, 31.15], [2.84, 8.85, 30.27], [3.79, 14.24, 46.63], [2.74, 12.44, 46.05], [4.85, 12.45, 44.47], [3.82, 14.24, 42.87], [2.77, 12.45, 42.33], [3.82, 14.24, 40.67], [2.77, 12.45, 40.12], [4.87, 12.45, 38.52], [3.83, 14.24, 36.93], [2.77, 12.45, 36.37], [3.82, 14.25, 34.7], [2.77, 12.43, 34.19], [4.89, 12.48, 32.57], [3.86, 14.22, 31.08], [2.85, 12.44, 30.33], [0.65, 12.44, 46.63], [5.89, 10.65, 46.05], [1.71, 10.66, 44.47], [0.68, 12.45, 42.87], [5.91, 10.66, 42.33], [0.68, 12.45, 40.67], [5.91, 10.66, 40.12], [1.73, 10.66, 38.52], [0.69, 12.45, 36.93], [5.92, 10.66, 36.37], [0.68, 12.47, 34.72], [5.94, 10.65, 34.17], [1.82, 10.8, 32.6], [0.73, 12.45, 31.02], [5.89, 10.79, 30.33], [3.79, 17.82, 46.63], [2.74, 16.03, 46.05], [4.85, 16.03, 44.47], [3.82, 17.82, 42.87], [2.77, 16.03, 42.33], [3.82, 17.82, 40.67], [2.77, 16.03, 40.12], [4.87, 16.03, 38.52], [3.83, 17.83, 36.93], [2.77, 16.03, 36.37], [3.83, 17.82, 34.71], [2.77, 16.03, 34.19], [4.88, 16.04, 32.56], [3.86, 17.83, 31.05], [2.84, 16.03, 30.33], [0.65, 16.03, 46.63], [5.89, 14.24, 46.05], [1.71, 14.24, 44.47], [0.68, 16.03, 42.87], [5.91, 14.24, 42.33], [0.68, 16.03, 40.67], [5.91, 14.24, 40.12], [1.73, 14.24, 38.52], [0.69, 16.03, 36.93], [5.92, 14.24, 36.37], [0.69, 16.04, 34.7], [5.91, 14.24, 34.2], [1.76, 14.27, 32.51], [0.72, 16.04, 30.99], [5.93, 14.26, 30.37], [3.79, 3.48, 46.63], [2.74, 1.69, 46.05], [4.85, 1.7, 44.47], [3.82, 3.49, 42.87], [2.77, 1.69, 42.33], [3.82, 3.49, 40.67], [2.77, 1.69, 40.12], [4.87, 1.69, 38.52], [3.83, 3.49, 36.93], [2.77, 1.69, 36.37], [3.82, 3.48, 34.71], [2.78, 1.7, 34.2], [4.88, 1.69, 32.57], [3.85, 3.51, 31.1], [2.85, 1.7, 30.35], [0.65, 1.69, 46.63], [5.89, 17.82, 46.05], [1.71, 17.83, 44.47], [0.68, 1.69, 42.87], [5.91, 17.83, 42.33], [0.68, 1.69, 40.67], [5.91, 17.83, 40.12], [1.73, 17.82, 38.52], [0.69, 1.69, 36.93], [5.92, 17.83, 36.37], [0.69, 1.69, 34.7], [5.91, 17.82, 34.19], [1.76, 17.82, 32.52], [0.73, 1.69, 31.02], [5.93, 17.84, 30.39], [3.79, 7.07, 46.63], [2.74, 5.28, 46.05], [4.85, 5.28, 44.47], [3.82, 7.07, 42.87], [2.77, 5.28, 42.33], [3.82, 7.07, 40.67], [2.77, 5.28, 40.12], [4.87, 5.28, 38.52], [3.83, 7.07, 36.93], [2.77, 5.28, 36.37], [3.85, 7.06, 34.72], [2.77, 5.29, 34.2], [4.89, 5.25, 32.58], [3.82, 7.09, 31.14], [2.84, 5.28, 30.33], [0.65, 5.28, 46.63], [5.89, 3.48, 46.05], [1.71, 3.49, 44.47], [0.68, 5.28, 42.87], [5.91, 3.49, 42.33], [0.68, 5.28, 40.67], [5.91, 3.49, 40.12], [1.73, 3.49, 38.52], [0.69, 5.28, 36.93], [5.92, 3.49, 36.37], [0.68, 5.26, 34.72], [5.91, 3.49, 34.2], [1.76, 3.45, 32.53], [0.72, 5.27, 31.02], [5.94, 3.46, 30.39], [0.65, 8.86, 46.63], [5.89, 7.07, 46.05], [1.71, 7.07, 44.47], [0.68, 8.86, 42.87], [5.91, 7.07, 42.33], [0.68, 8.86, 40.67], [5.91, 7.07, 40.12], [1.73, 7.07, 38.52], [0.69, 8.86, 36.93], [5.92, 7.07, 36.37], [0.69, 8.86, 34.68], [5.94, 7.07, 34.17], [1.81, 6.93, 32.6], [0.65, 8.85, 30.11], [5.87, 6.92, 30.32]], "relaxed_positions_A": [[1.5, 8.56, 7.13], [2.68, 1.99, 7.98], [2.7, 6.4, 8.04], [1.28, 4.32, 7.29], [4.77, 6.37, 9.66], [0.08, 8.69, 9.61], [0.04, 4.2, 9.66], [4.76, 2.04, 9.82], [1.57, 4.15, 11.87], [3.14, 6.47, 11.95], [3.14, 1.99, 11.95], [1.57, 8.79, 12.03], [4.71, 1.94, 14.11], [0.0, 4.26, 14.19], [0.0, 8.74, 14.19], [4.71, 6.58, 14.27], [1.57, 8.7, 16.35], [3.14, 2.06, 16.43], [3.14, 6.54, 16.43], [1.57, 4.38, 16.51], [4.71, 6.5, 18.59], [0.0, 8.82, 18.67], [0.0, 4.34, 18.67], [4.71, 2.17, 18.75], [1.57, 4.29, 20.83], [3.14, 6.61, 20.91], [3.14, 2.13, 20.91], [1.57, 8.93, 20.99], [4.7, 2.08, 23.07], [-0.0, 4.39, 23.15], [6.28, 8.87, 23.18], [4.7, 6.72, 23.23], [1.4, 8.78, 25.49], [3.19, 2.2, 25.44], [3.13, 6.75, 25.39], [1.61, 4.53, 25.46], [4.32, 6.53, 27.75], [5.93, 17.79, 27.06], [5.82, 4.48, 27.09], [4.66, 2.21, 27.88], [1.5, 17.52, 7.13], [2.68, 10.96, 7.98], [2.7, 15.37, 8.04], [1.28, 13.28, 7.29], [4.77, 15.33, 9.66], [0.08, 17.65, 9.61], [0.04, 13.16, 9.66], [4.76, 11.01, 9.82], [1.57, 13.11, 11.87], [3.14, 15.43, 11.95], [3.14, 10.95, 11.95], [1.57, 17.75, 12.03], [4.71, 10.91, 14.11], [0.0, 13.23, 14.19], [0.0, 17.71, 14.19], [4.71, 15.54, 14.27], [1.57, 17.66, 16.35], [3.14, 11.02, 16.43], [3.14, 15.5, 16.43], [1.57, 13.34, 16.51], [4.71, 15.46, 18.59], [0.0, 17.78, 18.67], [0.0, 13.3, 18.67], [4.71, 11.14, 18.75], [1.57, 13.26, 20.83], [3.14, 15.57, 20.91], [3.14, 11.09, 20.91], [1.57, 17.89, 20.99], [4.67, 11.0, 23.08], [-0.01, 13.3, 23.14], [6.28, 17.85, 23.11], [4.76, 15.66, 23.19], [1.67, 17.76, 25.21], [3.1, 11.0, 25.4], [3.2, 15.58, 25.33], [1.63, 13.43, 25.43], [4.42, 15.54, 27.72], [6.26, 8.85, 28.04], [5.81, 13.4, 26.99], [4.52, 11.28, 27.8], [3.81, 10.65, 46.66], [2.75, 8.86, 46.09], [4.86, 8.86, 44.5], [3.83, 10.65, 42.9], [2.78, 8.86, 42.36], [3.84, 10.65, 40.7], [2.78, 8.86, 40.15], [4.88, 8.86, 38.56], [3.84, 10.65, 36.96], [2.78, 8.86, 36.41], [3.86, 10.67, 34.75], [2.79, 8.86, 34.17], [4.74, 8.86, 32.62], [3.83, 10.62, 31.13], [2.87, 8.85, 30.29], [3.81, 14.24, 46.66], [2.75, 12.44, 46.09], [4.86, 12.45, 44.5], [3.83, 14.24, 42.9], [2.78, 12.45, 42.36], [3.84, 14.24, 40.7], [2.78, 12.45, 40.15], [4.88, 12.45, 38.56], [3.84, 14.24, 36.96], [2.78, 12.45, 36.41], [3.84, 14.25, 34.74], [2.78, 12.43, 34.2], [4.9, 12.48, 32.6], [3.88, 14.22, 31.1], [2.86, 12.44, 30.35], [0.66, 12.44, 46.66], [5.9, 10.65, 46.09], [1.72, 10.66, 44.5], [0.69, 12.45, 42.9], [5.92, 10.65, 42.36], [0.69, 12.45, 40.7], [5.92, 10.65, 40.15], [1.74, 10.65, 38.56], [0.7, 12.45, 36.96], [5.93, 10.65, 36.41], [0.69, 12.47, 34.75], [5.95, 10.65, 34.17], [1.83, 10.8, 32.63], [0.74, 12.45, 31.03], [5.9, 10.78, 30.36], [3.81, 17.82, 46.66], [2.75, 16.03, 46.09], [4.86, 16.03, 44.5], [3.83, 17.82, 42.9], [2.78, 16.03, 42.36], [3.84, 17.82, 40.7], [2.78, 16.03, 40.15], [4.88, 16.03, 38.56], [3.84, 17.82, 36.96], [2.78, 16.03, 36.41], [3.84, 17.82, 34.74], [2.79, 16.03, 34.2], [4.89, 16.04, 32.59], [3.88, 17.83, 31.07], [2.86, 16.03, 30.36], [0.66, 16.03, 46.66], [5.9, 14.24, 46.09], [1.72, 14.24, 44.5], [0.69, 16.03, 42.9], [5.92, 14.24, 42.36], [0.69, 16.03, 40.7], [5.92, 14.24, 40.15], [1.74, 14.24, 38.56], [0.7, 16.03, 36.96], [5.93, 14.24, 36.41], [0.7, 16.03, 34.74], [5.93, 14.24, 34.21], [1.79, 14.28, 32.55], [0.74, 16.04, 31.01], [5.95, 14.26, 30.42], [3.81, 3.48, 46.66], [2.75, 1.69, 46.09], [4.86, 1.69, 44.5], [3.83, 3.48, 42.9], [2.78, 1.69, 42.36], [3.84, 3.48, 40.7], [2.78, 1.69, 40.15], [4.88, 1.69, 38.56], [3.84, 3.48, 36.96], [2.78, 1.69, 36.41], [3.84, 3.48, 34.74], [2.79, 1.69, 34.2], [4.89, 1.69, 32.6], [3.87, 3.51, 31.11], [2.86, 1.7, 30.38], [0.66, 1.69, 46.66], [5.9, 17.82, 46.09], [1.72, 17.83, 44.5], [0.69, 1.69, 42.9], [5.92, 17.82, 42.36], [0.69, 1.69, 40.7], [5.92, 17.82, 40.15], [1.74, 17.82, 38.56], [0.7, 1.69, 36.96], [5.93, 17.82, 36.41], [0.7, 1.69, 34.74], [5.93, 17.82, 34.2], [1.78, 17.83, 32.56], [0.75, 1.69, 31.04], [5.96, 17.83, 30.45], [3.81, 7.07, 46.66], [2.75, 5.27, 46.09], [4.86, 5.28, 44.5], [3.83, 7.07, 42.9], [2.78, 5.28, 42.36], [3.84, 7.07, 40.7], [2.78, 5.28, 40.15], [4.88, 5.28, 38.56], [3.84, 7.07, 36.96], [2.78, 5.28, 36.41], [3.85, 7.06, 34.75], [2.78, 5.29, 34.2], [4.89, 5.25, 32.6], [3.83, 7.09, 31.14], [2.85, 5.28, 30.35], [0.66, 5.27, 46.66], [5.9, 3.48, 46.09], [1.72, 3.49, 44.5], [0.69, 5.28, 42.9], [5.92, 3.48, 42.36], [0.69, 5.28, 40.7], [5.92, 3.48, 40.15], [1.74, 3.48, 38.56], [0.7, 5.28, 36.96], [5.93, 3.48, 36.41], [0.69, 5.25, 34.75], [5.93, 3.49, 34.21], [1.79, 3.44, 32.56], [0.73, 5.27, 31.01], [5.96, 3.46, 30.43], [0.66, 8.86, 46.66], [5.9, 7.07, 46.09], [1.72, 7.07, 44.5], [0.69, 8.86, 42.9], [5.92, 7.07, 42.36], [0.69, 8.86, 40.7], [5.92, 7.07, 40.15], [1.74, 7.07, 38.56], [0.7, 8.86, 36.96], [5.93, 7.07, 36.41], [0.7, 8.86, 34.71], [5.95, 7.07, 34.17], [1.82, 6.92, 32.62], [0.67, 8.85, 30.11], [5.88, 6.93, 30.35]], "largest_force_eV_per_A": 0.029}, "notes_on_the_results": {"warnings": ["r²SCAN inverts InGaSb₂'s bands, at least with spin–orbit coupling, so its shifts are those of its p and s levels at Γ, which were told apart once beforehand. Its edges are less sure for that.", "In r²SCAN's narrower gaps the two crystals' bands overlap, so charge that passes between them may make the offsets too small."]}, "run_times": ["structure search with the learned potential PET-MAD and D3 (230 atoms): 314 s on 16 vCPUs (AMD EPYC).", "r²SCAN+rVV10 potentials and edges of a bulk crystal in our DFT code, 2 runs (4 to 5 atoms): 4 to 5 s each on 16 vCPUs (AMD EPYC).", "HSE06 band edges of a bulk crystal in our DFT code, 2 runs (4 to 5 atoms): 5 to 6 s each on 16 vCPUs (AMD EPYC).", "r²SCAN+rVV10 relaxation of a slab in our DFT code, 3 runs (80 to 230 atoms): 337 to 3,283 s each on 16 vCPUs (Intel Xeon).", "r²SCAN+rVV10 single point of a slab in our DFT code, 3 runs (80 to 230 atoms): 66 to 586 s each on 16 vCPUs (AMD EPYC, Intel Xeon)."]}